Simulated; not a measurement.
{"material": "Cmc2₁ Si₂N₂O(110) on Pnma Mg₂SiO₄(010)", "family": "junctions of semiconductors and insulators", "design": {"substrate": "Mg2SiO4", "film": "Si2N2O", "fit": 1}, "method": "One abrupt interface between two stoichiometric slabs in vacuum, at 0 K, with the film strained to the substrate. Indices are on the axes of each space group's standard setting. Each crystal was relaxed beforehand in r²SCAN+rVV10 in VASP. The learned potential PET-MAD ranked its faces and endings, and with D3 chose the arrangement, and but for magnetic metals and some other magnets set the film's thinning and inner displacements and each slab's far face, which DFT holds as they are. r²SCAN+rVV10 in our DFT code (PAW, 480 eV, dipole correction) relaxed up to 6 Å on each side of the interface, and the same atoms of each slab alone, for up to three pairs of endings. The values are those of the pair with the highest work of separation less the cost of its two cuts, which is the potential's less what the bare slabs gain in DFT. Band edges are those of the unstrained bulk crystals in HSE06, plus any spin–orbit shift from r²SCAN in VASP, lined up by the atoms' potentials in each slab's middle, and followed to the interface along any field there.", "check_against_measurements": {"summary": "The valence offsets were compared with published measurements on 103 pairs, whatever face was measured, and the conduction offsets on 40, many of them derived from measured gaps. They were 0.91 and 0.93 eV off (root mean square). Half of the valence offsets were within 0.38 eV, but 19 missed by over 1 eV, and the worst by 3.9 eV. Sorted afterwards, those with a face that is said to be made neutral by a partly filled plane, or with a warning of a field, did no better than predicting no change, and those with a gap of over 6 eV were about 1.2 eV off. The work and the dipole are unchecked. About a fifth of the library was added after this comparison: most of its magnets, ordered alloys and semimetals, every crystal of over 24 atoms, and those with Pr, Nd or a noble gas.", "properties": {"valence offset": {"bar": "missed, with a mean error in a change of 0.92 eV, against a bar of 0.35 and 1.76 for predicting no change", "least_change_taken_as_resolved": "0.95 eV"}, "conduction offset": {"bar": "missed, with a mean error in a change of 0.70 eV, against a bar of 0.35 and 1.42 for predicting no change", "least_change_taken_as_resolved": "0.95 eV"}}}, "warnings": ["Only those faces of Mg₂SiO₄ that have small cells were tried, so it may have one of lower energy.", "Nothing tests how far the two crystals would react in time, or whether this interface could be grown. Other faces, endings or oxygen contents can give very different values."], "caution": "Some of these results are doubtful; see the notes after them.", "substrate": {"formula": "Mg2SiO4", "space_group": "Pnma", "lattice_lengths_A": [10.116, 5.941, 4.739], "face": "(010)", "cells_in_the_ending": 1, "outer_planes_before_relaxing": "MgO₂, Mg₂Si₂O₄ at 1.5 Å, Mg₂O₂ at 2.9 Å (the cut goes through a plane of Mg₂O₄, and leaves it partly filled, with MgO₂)", "on_the_relaxed_bare_face": "each element's outermost atom lies at a depth of 0.0 Å for O, 0.2 Å for Mg and 1.3 Å for Si", "hse06_gap_eV": 6.78, "r2scan_rvv10_gap_without_spin_orbit_coupling_eV": 5.67, "spin_orbit_coupling_included": false, "bare_ionisation_energy_eV": 7.77, "bare_electron_affinity_eV": 0.99}, "film": {"formula": "Si2N2O", "space_group": "Cmc2_1", "lattice_lengths_A": [8.874, 5.489, 4.849], "face": "(110)", "cells_in_the_ending": 1, "outer_planes_before_relaxing": "SiN, O at 0.6 Å, N at 1.2 Å, Si₂ at 1.6 Å", "on_the_relaxed_bare_face": "each element's outermost atom lies at a depth of 0.0 Å for N, 0.4 Å for Si and 0.5 Å for O", "note": "The lattice lengths are the unstrained crystal's, and the bare levels the strained film's.", "hse06_gap_eV": 6.65, "r2scan_rvv10_gap_without_spin_orbit_coupling_eV": 5.54, "spin_orbit_coupling_included": false, "bare_ionisation_energy_eV": 7.66, "bare_electron_affinity_eV": 1.01}, "fit": "2 cells of Si₂N₂O(110) on 1 of Mg₂SiO₄(010), with [001] along [001], in 47.9 Å² and 178 atoms; the film is strained by −2.3% and −3.1% in the plane and +1.4% along its normal", "values": {"valence_offset_eV": 1.58, "conduction_offset_eV": 1.45, "work_of_separation_J_per_m2": 2.85, "shortest_distance_across_A": 1.64, "interface_dipole_eV": 1.47, "alignment": "staggered (type II), with the lower conduction edge in Mg₂SiO₄ and the higher valence edge in Si₂N₂O"}, "standard_errors": {}, "definitions": {"valence_offset_eV": "The film's valence edge less the substrate's.", "conduction_offset_eV": "The film's conduction edge less the substrate's.", "work_of_separation_J_per_m2": "The energy to part the interface into two relaxed slabs, with the film still strained.", "shortest_distance_across_A": "The shortest distance between an atom of the substrate and one of the film.", "interface_dipole_eV": "How far joining raises the film's levels against the substrate's, from where a common vacuum level puts them."}, "search": ["the learned potential PET-MAD, with D3's dispersion, relaxed 32 placings, and has a work of separation of 2.85 J/m² for this one", "Mg₂SiO₄ ends, before relaxing and in one cell of its face, in MgO₂, Mg₂Si₂O₄ at 1.5 Å, Mg₂O₂ at 2.9 Å (the cut goes through a plane of Mg₂O₄, and leaves it partly filled, with MgO₂)", "Si₂N₂O ends, before relaxing and in one cell of its face, in SiN, O at 0.6 Å, N at 1.2 Å, Si₂ at 1.6 Å"], "other_endings": [], "bonding": "shortest distance across 1.64 Å (Si–O, the film's atom first); contacts within 1.17 times their covalent radii and 0.7 Å of both atoms' shortest: Si–O 4.2 per nm² at 1.64–1.67 Å, O–Mg 2.1 per nm² at 2.08 Å, N–Mg 2.1 per nm² at 2.17 Å", "structure": {"cell_A": [[4.739, 0.0, 0.0], [0.0, 10.116, 0.0], [0.0, 0.0, 53.76]], "symbols": "Mg O O Mg Mg Si Si O O O O O O Mg Mg O O Mg Mg Si Si O O O O O O Mg Mg O O Mg Mg Si Si O O O O O O Mg Mg O O Mg Mg Si Si O O O O O O Mg Mg O O Mg Mg Si Si O O O O O O Mg Mg O O Mg Mg Si Si O O O O O O Mg Mg O O Mg Mg Si Si O O O O O O Mg N Si O N Si Si N O Si N N Si O N Si Si N O Si N N Si O N Si Si N O Si N N Si O N Si Si N O Si N N Si O N Si Si N O Si N N Si O N Si Si N O Si N N Si O N Si Si N O Si N N Si O N Si Si N O Si N", "substrate_atoms": 98, "positions_from_the_learned_potential_A": [[2.09, 5.65, 7.47], [1.82, 7.7, 7.63], [1.06, 3.77, 7.32], [0.11, 7.46, 9.04], [2.24, 2.26, 8.72], [2.21, 9.01, 8.58], [0.25, 4.17, 8.65], [0.85, 5.67, 8.95], [1.59, 0.41, 8.43], [3.81, 9.07, 8.71], [3.36, 4.26, 8.58], [0.95, 3.33, 9.89], [1.42, 8.57, 10.01], [0.12, 0.09, 9.96], [2.31, 5.0, 10.24], [3.62, 6.71, 10.43], [3.43, 1.7, 10.33], [0.03, 2.77, 11.66], [2.36, 7.91, 11.65], [2.75, 0.95, 11.63], [4.37, 5.99, 11.68], [3.67, 4.49, 11.67], [3.48, 9.59, 11.64], [1.13, 0.96, 11.61], [1.24, 5.96, 11.7], [3.43, 1.65, 12.96], [3.68, 6.71, 12.96], [2.37, 5.06, 13.15], [0.0, 0.0, 13.15], [1.31, 8.46, 13.34], [1.06, 3.4, 13.34], [4.7, 7.32, 14.63], [2.41, 2.26, 14.63], [2.02, 9.16, 14.63], [0.35, 4.11, 14.63], [1.05, 5.61, 14.63], [1.32, 0.55, 14.63], [3.64, 9.19, 14.63], [3.47, 4.13, 14.63], [1.06, 3.4, 15.93], [1.31, 8.46, 15.93], [0.0, 0.0, 16.12], [2.37, 5.06, 16.12], [3.68, 6.71, 16.31], [3.43, 1.65, 16.31], [0.04, 2.8, 17.6], [2.33, 7.85, 17.6], [2.72, 0.95, 17.6], [4.39, 6.01, 17.6], [3.69, 4.51, 17.6], [3.42, 9.57, 17.6], [1.1, 0.93, 17.6], [1.27, 5.98, 17.6], [3.43, 1.65, 18.9], [3.68, 6.71, 18.9], [2.37, 5.06, 19.09], [0.0, 0.0, 19.09], [1.31, 8.46, 19.28], [1.06, 3.4, 19.28], [4.7, 7.32, 20.58], [2.41, 2.26, 20.58], [2.02, 9.16, 20.58], [0.35, 4.11, 20.58], [1.05, 5.61, 20.58], [1.32, 0.55, 20.58], [3.64, 9.19, 20.58], [3.47, 4.13, 20.58], [1.06, 3.4, 21.87], [1.31, 8.46, 21.87], [0.0, 0.0, 22.06], [2.37, 5.06, 22.06], [3.68, 6.71, 22.25], [3.43, 1.65, 22.25], [0.04, 2.79, 23.52], [2.32, 7.88, 23.56], [2.73, 0.95, 23.55], [4.38, 5.99, 23.53], [3.67, 4.5, 23.55], [3.43, 9.58, 23.55], [1.11, 0.95, 23.57], [1.25, 5.98, 23.56], [3.46, 1.69, 24.82], [3.65, 6.68, 24.83], [2.35, 5.12, 25.1], [4.73, 0.02, 25.16], [1.28, 8.47, 25.19], [1.06, 3.46, 25.19], [4.68, 7.36, 26.38], [2.34, 2.24, 26.36], [2.04, 9.13, 26.51], [0.33, 4.12, 26.49], [1.0, 5.58, 26.65], [1.45, 0.52, 26.54], [3.62, 9.06, 26.45], [3.45, 4.16, 26.61], [0.98, 3.11, 27.65], [1.35, 8.14, 27.64], [2.83, 4.93, 28.52], [1.26, 1.74, 46.44], [2.78, 1.4, 46.06], [3.39, 10.05, 45.95], [3.68, 2.5, 45.2], [0.63, 2.32, 45.01], [2.97, 9.03, 44.72], [1.3, 3.83, 44.47], [0.89, 1.33, 43.71], [0.6, 9.91, 43.29], [3.67, 9.56, 43.25], [1.3, 9.64, 41.74], [2.97, 9.31, 41.7], [3.29, 2.75, 41.2], [3.68, 0.23, 40.54], [0.6, 0.04, 40.26], [2.97, 1.69, 40.01], [1.31, 1.5, 39.73], [0.92, 9.1, 39.07], [0.6, 2.54, 38.57], [3.67, 2.2, 38.52], [1.3, 2.33, 37.01], [2.97, 1.99, 36.97], [3.29, 0.49, 36.47], [3.68, 3.03, 35.81], [0.6, 2.84, 35.52], [2.97, 9.55, 35.28], [1.31, 9.36, 35.0], [0.92, 1.78, 34.34], [0.6, 0.27, 33.82], [3.67, 10.01, 33.76], [1.29, 0.02, 32.26], [2.97, 9.8, 32.2], [3.1, 3.18, 31.95], [3.64, 0.79, 31.07], [0.55, 0.52, 30.79], [2.92, 2.27, 30.6], [1.27, 1.97, 30.23], [0.72, 9.54, 29.62], [0.48, 3.08, 29.24], [3.58, 3.07, 29.27], [1.26, 6.79, 46.44], [2.78, 6.45, 46.06], [3.39, 4.99, 45.95], [3.68, 7.56, 45.2], [0.63, 7.38, 45.01], [2.97, 3.97, 44.72], [1.3, 8.88, 44.47], [0.89, 6.39, 43.71], [0.6, 4.86, 43.29], [3.67, 4.5, 43.25], [1.3, 4.59, 41.74], [2.97, 4.25, 41.7], [3.29, 7.81, 41.2], [3.68, 5.29, 40.54], [0.6, 5.09, 40.26], [2.97, 6.75, 40.01], [1.31, 6.56, 39.73], [0.92, 4.04, 39.07], [0.6, 7.6, 38.57], [3.67, 7.26, 38.52], [1.3, 7.39, 37.01], [2.97, 7.05, 36.97], [3.29, 5.55, 36.47], [3.68, 8.09, 35.81], [0.6, 7.89, 35.52], [2.97, 4.49, 35.28], [1.31, 4.3, 35.0], [0.92, 6.84, 34.34], [0.6, 5.34, 33.85], [3.68, 5.02, 33.81], [1.31, 5.15, 32.31], [2.97, 4.74, 32.29], [3.38, 8.34, 31.58], [3.71, 5.7, 31.06], [0.66, 5.65, 30.83], [3.09, 7.21, 30.43], [1.41, 7.05, 30.25], [1.11, 4.58, 29.64], [0.59, 8.03, 29.09], [3.83, 7.28, 28.9]], "relaxed_positions_A": [[2.09, 5.65, 7.47], [1.82, 7.7, 7.63], [1.06, 3.77, 7.32], [0.11, 7.46, 9.04], [2.24, 2.26, 8.72], [2.21, 9.01, 8.58], [0.25, 4.17, 8.65], [0.85, 5.67, 8.95], [1.59, 0.41, 8.43], [3.81, 9.07, 8.71], [3.36, 4.26, 8.58], [0.95, 3.33, 9.89], [1.42, 8.57, 10.01], [0.12, 0.09, 9.96], [2.31, 5.0, 10.24], [3.62, 6.71, 10.43], [3.43, 1.7, 10.33], [0.03, 2.77, 11.66], [2.36, 7.91, 11.65], [2.75, 0.95, 11.63], [4.37, 5.99, 11.68], [3.67, 4.49, 11.67], [3.48, 9.59, 11.64], [1.13, 0.96, 11.61], [1.24, 5.96, 11.7], [3.43, 1.65, 12.96], [3.68, 6.71, 12.96], [2.37, 5.06, 13.15], [0.0, 0.0, 13.15], [1.31, 8.46, 13.34], [1.06, 3.4, 13.34], [4.7, 7.32, 14.63], [2.41, 2.26, 14.63], [2.02, 9.16, 14.63], [0.35, 4.11, 14.63], [1.05, 5.61, 14.63], [1.32, 0.55, 14.63], [3.64, 9.19, 14.63], [3.47, 4.13, 14.63], [1.06, 3.4, 15.93], [1.31, 8.46, 15.93], [0.0, 0.0, 16.12], [2.37, 5.06, 16.12], [3.68, 6.71, 16.31], [3.43, 1.65, 16.31], [0.04, 2.8, 17.6], [2.33, 7.85, 17.6], [2.72, 0.95, 17.6], [4.39, 6.01, 17.6], [3.69, 4.51, 17.6], [3.42, 9.57, 17.6], [1.1, 0.93, 17.6], [1.27, 5.98, 17.6], [3.43, 1.65, 18.9], [3.68, 6.71, 18.9], [2.37, 5.06, 19.09], [0.0, 0.0, 19.09], [1.31, 8.46, 19.28], [1.06, 3.4, 19.28], [4.7, 7.32, 20.58], [2.41, 2.26, 20.58], [2.02, 9.16, 20.58], [0.35, 4.11, 20.58], [1.05, 5.61, 20.58], [1.32, 0.55, 20.58], [3.64, 9.19, 20.58], [3.47, 4.13, 20.58], [1.06, 3.4, 21.87], [1.31, 8.46, 21.87], [0.0, 0.0, 22.06], [2.37, 5.06, 22.06], [3.68, 6.71, 22.25], [3.43, 1.65, 22.25], [0.04, 2.79, 23.51], [2.32, 7.89, 23.55], [2.73, 0.95, 23.55], [4.38, 5.99, 23.53], [3.67, 4.5, 23.56], [3.44, 9.58, 23.56], [1.12, 0.95, 23.57], [1.25, 5.98, 23.57], [3.47, 1.69, 24.83], [3.66, 6.68, 24.84], [2.36, 5.11, 25.09], [4.74, 0.02, 25.16], [1.28, 8.47, 25.19], [1.06, 3.46, 25.19], [4.69, 7.36, 26.37], [2.35, 2.23, 26.37], [2.05, 9.13, 26.51], [0.34, 4.12, 26.49], [1.02, 5.58, 26.67], [1.45, 0.52, 26.55], [3.63, 9.06, 26.45], [3.46, 4.16, 26.6], [0.99, 3.12, 27.66], [1.36, 8.13, 27.65], [2.77, 4.93, 28.47], [1.25, 1.74, 46.46], [2.77, 1.4, 46.07], [3.38, 10.05, 45.97], [3.67, 2.51, 45.22], [0.62, 2.33, 45.02], [2.96, 9.03, 44.74], [1.29, 3.83, 44.49], [0.88, 1.34, 43.73], [0.59, 9.92, 43.3], [3.66, 9.56, 43.27], [1.29, 9.65, 41.76], [2.96, 9.32, 41.72], [3.28, 2.76, 41.22], [3.67, 0.24, 40.56], [0.6, 0.04, 40.27], [2.96, 1.7, 40.03], [1.3, 1.51, 39.75], [0.91, 9.11, 39.09], [0.59, 2.55, 38.58], [3.66, 2.21, 38.54], [1.29, 2.34, 37.03], [2.96, 2.0, 36.99], [3.28, 0.5, 36.48], [3.67, 3.04, 35.83], [0.6, 2.84, 35.54], [2.96, 9.56, 35.3], [1.3, 9.37, 35.02], [0.91, 1.79, 34.36], [0.59, 0.28, 33.84], [3.66, 10.02, 33.78], [1.28, 0.02, 32.28], [2.96, 9.8, 32.21], [3.1, 3.18, 31.95], [3.63, 0.78, 31.07], [0.54, 0.52, 30.79], [2.91, 2.27, 30.6], [1.26, 1.97, 30.24], [0.74, 9.55, 29.63], [0.46, 3.07, 29.24], [3.56, 3.07, 29.25], [1.25, 6.8, 46.46], [2.77, 6.46, 46.07], [3.38, 5.0, 45.97], [3.67, 7.56, 45.22], [0.62, 7.38, 45.02], [2.96, 3.98, 44.74], [1.29, 8.89, 44.49], [0.88, 6.4, 43.73], [0.59, 4.86, 43.3], [3.66, 4.51, 43.27], [1.29, 4.59, 41.76], [2.96, 4.26, 41.72], [3.28, 7.81, 41.22], [3.67, 5.3, 40.56], [0.6, 5.1, 40.27], [2.96, 6.76, 40.03], [1.3, 6.57, 39.75], [0.91, 4.05, 39.09], [0.59, 7.61, 38.58], [3.66, 7.26, 38.54], [1.29, 7.4, 37.03], [2.96, 7.06, 36.99], [3.28, 5.56, 36.48], [3.67, 8.1, 35.83], [0.6, 7.9, 35.54], [2.96, 4.5, 35.3], [1.3, 4.31, 35.02], [0.91, 6.85, 34.36], [0.6, 5.35, 33.87], [3.67, 5.02, 33.83], [1.31, 5.15, 32.33], [2.96, 4.74, 32.3], [3.36, 8.34, 31.6], [3.7, 5.71, 31.08], [0.65, 5.65, 30.84], [3.09, 7.22, 30.44], [1.41, 7.04, 30.24], [1.09, 4.57, 29.65], [0.59, 8.03, 29.1], [3.83, 7.29, 28.92]], "largest_force_eV_per_A": 0.071}, "notes_on_the_results": {"warnings": ["Mg₂SiO₄'s bare levels, and so the dipole, are those of its partly filled plane, and may be far from a real surface's. So may the line-up, where the crystals hardly bond."]}, "run_times": ["structure search with the learned potential PET-MAD and D3 (178 atoms): 429 s on 16 vCPUs (Intel Xeon).", "r²SCAN+rVV10 potentials and edges of a bulk crystal in our DFT code, 2 runs (10 to 28 atoms): 7 to 12 s each on 16 vCPUs (AMD EPYC, Intel Xeon).", "HSE06 band edges of a bulk crystal in our DFT code, 2 runs (10 to 28 atoms): 7 to 14 s each on 16 vCPUs (AMD EPYC, Intel Xeon).", "r²SCAN+rVV10 relaxation of a slab in our DFT code, 3 runs (80 to 178 atoms): 52 to 148 s each on 16 vCPUs (AMD EPYC).", "r²SCAN+rVV10 single point of a slab in our DFT code, 3 runs (80 to 178 atoms): 30 to 111 s each on 16 vCPUs (AMD EPYC)."]}